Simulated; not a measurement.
{"formula": "PdGe4", "space_group": "P4/nbm", "property": "orbital make-up of the electronic states", "method": {"name": "r²SCAN+rVV10, with Löwdin's projections of the states", "program": "our DFT code", "known_error": "In our tests on 61 crystals, our DFT code and VASP agreed within 0.05 eV on a centre and 1 point on a share nine times in ten, but another choice of orbitals often changes a share by 10 to 60% of itself, and typically moves a centre by 0.1 eV, or by 0.3 for an early metal's d and 0.7 for a metal's p."}, "notes": ["Our DFT code projects the states on free atoms' orbitals, made orthogonal by Löwdin's method, and our own script averages over energy, so counts and shares are approximate.", "A shell's centre is the mean energy of the middle 80% of its filled states, over all its element's atoms, and its marks are the means around their 10% and 90% points. Its count includes its share of the bonds, so a formally empty shell has one too.", "Energies are from the Fermi level, and states are counted down to −12 eV, or −17 for Ge 4s and Ge 4p. A shell may have gaps between its marks, so its centre is a mean and needn't be a level. Weight in a distant band can pull a mark far out, and the centre too.", "Densities of states are of both spins, and are converged to about 5%, except beside narrow peaks and in dips. Those at the Fermi level are averaged over about 0.1 eV, so beside a steep edge they take in its tail.", "The rest of the states lies in shells that aren't named, such as most elements' outer s, or in no orbital, as between the atoms. Most metals' empty p shells aren't projected on, so their neighbours' counts and shares take in part of that weight."], "caution": "The crystal's structure or ground state is in some doubt; see the notes after the results.", "structure": {"origin_choice": 2, "cell": {"a": 5.743, "c": 5.47}, "sites": [["Pd", "2a", 0.25, 0.25, 0], ["Ge", "8m", 0.0619, 0.9381, 0.2824]], "relaxed_in": "r²SCAN+rVV10", "starting_structure": "a guess, made by putting other elements into a structure that a learned potential had relaxed, and scaling its cell"}, "values": {"filled_shells": {"Pd 4d": {"electrons_per_atom": 9.2, "centre_eV": -4.24, "lower_mark_eV": -6.4, "upper_mark_eV": -2.4}, "Ge 4s": {"electrons_per_atom": 1.6, "centre_eV": -8.11, "lower_mark_eV": -11.8, "upper_mark_eV": -2.1}, "Ge 4p": {"electrons_per_atom": 2.4, "centre_eV": -4.02, "lower_mark_eV": -9.7, "upper_mark_eV": -0.9}}, "states_at_the_fermi_level_per_eV_per_atom": 0.4, "mean_states_per_eV_per_atom_in_ranges_from_the_fermi_level": {"−1.5 to 0 eV": 0.37, "−0.3 to 0 eV": 0.34, "0 to 0.3 eV": 0.37, "0 to 1.5 eV": 0.39}, "shares_at_the_fermi_level_percent": {"Ge 4p": 64, "Ge 4s": 20, "Pd 4d": 13, "the rest": 4}, "states_at_the_fermi_level_per_eV_per_atom_of_its_element": {"Pd 4d": 0.26, "Ge 4s": 0.097, "Ge 4p": 0.32}}, "ground_state": {"method": "r²SCAN+rVV10", "program": "our DFT code", "energy_above_hull_meV_per_atom": 253, "magnetic_order": "none"}, "notes_on_the_results": {"notes": ["Within 1.5 eV of the Fermi level the density of states, per eV and atom and averaged over about 0.1 eV, is highest (0.52) at −1.15 eV. Within 1.5 eV of the Fermi level it is lowest (0.27) at −0.55 eV.", "The remaining notes are on the crystal's structure and ground state.", "The crystal's strongest bonds, judged by their lengths, formed layers before its relaxation, and now form a three-dimensional network.", "Another structure of this formula, one built by analogy in space group Ccce, lies 31 meV per atom below the crystal."]}, "run_times": {"this_property": ["Our DFT code, r²SCAN+rVV10 single point with density of states (10 atoms, 252 k-points, 12×12×12 k-mesh for the density of states): 16 s on 16 vCPUs (AMD EPYC)."]}}